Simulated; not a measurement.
{"title": "Ordered monolayers of R–OH (R = octadecyl) on bare Cu₂O(111)", "method": "Plane-wave PAW DFT in VASP 6.6.1, at 0 K with no vibrations. rev-vdW-DF2 relaxed the structures, and r²SCAN+rVV10, optB88-vdW and BEEF-vdW are single points on those. The three vdW-DFs use VASP's recommended PAW datasets at 500 eV, and r²SCAN+rVV10 harder ones at 600 eV. The single points have real-space projectors, a dipole correction and on a metal a finer mesh of k-points than the relaxations. Smearing is Gaussian, of 0.15 eV on a metal and otherwise 0.03, and energies are extrapolated to none. At each density, rigid molecules with extended chains were packed from random starts, the learned potential PET-MAD-S with D3 relaxed and varied the best of those, and DFT relaxed the lowest few. The free molecule is the lowest of up to four conformers, with its chain extended. A second search on the potential began from the lowest arrangements of the heads and their protons that it had found with ethyl tails.", "known_errors": "This kind of calculation missed our marks against measured monolayers, each of which was compared at its measured density, or else at the one with the lowest energy per molecule. For 33 layers the change of work function was off by 0.5 to 0.6 eV (69 to 87%, by the functional), mostly too negative, which is about as poor as guessing one value. Only 8 of those were measured from a clean face, and there rev-vdW-DF2 was off by 0.4 eV (56%). The tilts of 22 were off by 23° (109%), mostly too large. The thicknesses of 13 were off by 18%, and the densities of 18 by 19%, both mostly too small. The energies are unchecked. A second, harder search of 55 random layers found a packing over 0.1 eV lower for 3 of them, by up to 0.3 eV (16%). It moved their changes of work function, which depend strongly on the packing, by about 0.14 eV (12%) on average, and by up to 1.6 eV. Finer k-points moved 16 layers' energies by at most 0.02 eV (0.3% on average). The layer is a perfect crystal with at most three molecules in its cell, on a flat face. So small a cell can space the heads unevenly, which overstates a layer's crowding. A real layer has disordered chains, domains and pinholes, and may rebuild the face, as thiolates do on Cu, Ag and Au by binding adatoms. The search started from the stated form of the head, with acidic protons free to move, so another form may be lower. No barrier to forming the layer, or to its falling apart, was calculated. The energies leave out the entropy that a gas loses on binding, and any solvent, so they don't by themselves say which density forms. ", "face": {"name": "bare Cu₂O(111)", "made": "The slab was cut from the bulk crystal, with 4 trilayers, of which the lowest 2 are held. Its back is bare and relaxed. It keeps the lattice constants of r²SCAN+rVV10, and was relaxed again in each layer's own cell.", "reference": "In some cells the clean face takes another form, which in rev-vdW-DF2 lowers its energy by 0.13 eV per nm², and changes its work function by -0.13 eV. The energies and changes of work function all count from that form, whose gain per area and vacuum level are from runs in one such cell.", "caveat": "This is the stoichiometric face, whose singly bonded Cu have sunk sideways, 1.6 Å from their sites, and move easily. A face without them may be more stable, and wasn't tried."}, "molecule": {"formula": "C₁₈H₃₈O", "smiles": "OCCCCCCCCCCCCCCCCCC", "R": "octadecyl"}, "equation": "R–OH → RO* + H*", "notation": "* marks what is on the face, and a negative energy is downhill from the clean face and the gas. The H* is on one of the face's anions. A tilt is from the face's normal, and the thickness runs from the clean face's highest atom to each molecule's highest, both other than H, and is averaged over the cell's molecules. The change of work function is that of the vacuum level over the face, against that under the slab. It leaves out band bending.", "layers": [{"molecules_per_nm²": 4.84, "area_per_molecule_Å²": 20.7, "molecules_in_the_cell": 3, "k_points": "2×3", "energy_of_the_equation_per_molecule_eV": {"rev-vdW-DF2": -2.46, "r²SCAN+rVV10": -2.54, "optB88-vdW": -3.12, "BEEF-vdW": -1.92}, "energy_per_area_in_rev-vdW-DF2_eV_per_nm²": -11.9, "change_of_work_function_eV": {"rev-vdW-DF2": -1.94, "r²SCAN+rVV10": -1.97, "optB88-vdW": -1.96, "BEEF-vdW": -1.89}, "tilt_of_each_tail_degrees": [34, 32, 33], "thickness_Å": 20.6, "gauche_bonds_within_the_cell's_tails": 0, "each_molecule's_bonds_to_the_face_Å": ["O–Cu 1.93", "none", "O–Cu 1.93"], "packings_relaxed_with_the_potential": 476, "DFT's_other_packings_above_it_eV_per_molecule": [0.0, 0.09], "doubts": ["Some of these results are doubtful; see the notes after them."], "notes_on_the_results": {"doubts": ["Not every molecule has a bond to the face, going by distances.", "Protons moved as it relaxed. In each cell the molecules have given none to the face, where by the equation they give 3. The values are of the relaxed structure.", "One of the face's Cu has moved by 1.7 Å under the layer, and the values include that change of the face."]}}, {"molecules_per_nm²": 3.23, "area_per_molecule_Å²": 31.0, "molecules_in_the_cell": 1, "k_points": "3×3", "energy_of_the_equation_per_molecule_eV": {"rev-vdW-DF2": -2.51, "r²SCAN+rVV10": -2.58, "optB88-vdW": -3.13, "BEEF-vdW": -2.15}, "energy_per_area_in_rev-vdW-DF2_eV_per_nm²": -8.1, "change_of_work_function_eV": {"rev-vdW-DF2": -1.79, "r²SCAN+rVV10": -1.84, "optB88-vdW": -1.81, "BEEF-vdW": -1.75}, "tilt_of_each_tail_degrees": [53], "thickness_Å": 14.9, "gauche_bonds_within_the_cell's_tails": 0, "each_molecule's_bonds_to_the_face_Å": ["O–Cu 1.95"], "packings_relaxed_with_the_potential": 194, "DFT's_other_packings_above_it_eV_per_molecule": [0.05, 0.14], "doubts": ["Some of these results are doubtful; see the notes after them."], "notes_on_the_results": {"doubts": ["Protons moved as it relaxed. In each cell the molecules have given none to the face, where by the equation they give 1. The values are of the relaxed structure.", "One of the face's Cu has moved by 1.4 Å under the layer, and the values include that change of the face."]}}], "between_the_densities": {"molecules_per_nm²_with_the_lowest_energy_per_molecule": {"rev-vdW-DF2": 3.23, "r²SCAN+rVV10": 3.23, "optB88-vdW": 3.23, "BEEF-vdW": 3.23}, "one_density_is_within_0.05_eV_of_the_lowest_in_every_method": true, "energy_of_each_added_molecule_eV": {"from 3.23 to 4.84 per nm²": {"rev-vdW-DF2": -2.4, "r²SCAN+rVV10": -2.5, "optB88-vdW": -3.1, "BEEF-vdW": -1.5}}, "note": "An added molecule's energy is a small difference between two layers, which magnifies their errors several times."}, "structure_of_one_layer": {"molecules_per_nm²": 3.23, "cell_Å": [[2.991, -5.181, 0.0], [2.991, 5.181, 0.0], [0.0, 0.0, 54.0]], "atoms_Å": ["O 3.50 1.74 1.00 held", "Cu 0.98 -0.50 2.22 held", "Cu 2.12 2.66 1.72 held", "Cu 1.95 -2.58 1.63 held", "Cu 3.38 0.08 1.69 held", "O 3.50 -1.71 2.11 held", "O 2.84 -4.79 3.47 held", "Cu 3.04 -1.50 3.91 held", "Cu 4.33 1.22 4.16 held", "Cu 1.33 1.23 4.21 held", "Cu 2.77 3.87 4.25 held", "O 2.84 2.11 4.84 held", "O 2.76 -1.35 5.77", "Cu 2.78 2.08 6.68", "Cu 1.27 -0.49 6.52", "Cu 4.25 -0.50 6.52", "Cu 2.76 -3.06 6.54", "O 5.76 0.38 7.23", "O 2.71 2.06 8.53", "Cu 2.48 5.42 9.07", "Cu 4.08 -2.28 8.92", "Cu 4.26 2.95 9.05", "Cu 2.63 0.23 8.90", "O 2.73 -1.39 9.81", "O 4.87 -0.04 10.90", "C 5.78 -0.54 11.93", "C 6.83 0.51 12.20", "C 7.76 0.11 13.34", "C 8.80 1.17 13.68", "C 9.64 0.82 14.91", "C 10.70 1.87 15.25", "C 11.54 1.50 16.48", "C 12.61 2.54 16.81", "C 13.45 2.18 18.04", "C 14.52 3.22 18.37", "C 15.36 2.86 19.60", "C 16.43 3.89 19.94", "C 17.26 3.52 21.16", "C 18.33 4.55 21.52", "C 19.16 4.17 22.75", "C 20.22 5.20 23.11", "C 21.06 4.81 24.33", "C 22.13 5.84 24.69", "H 6.24 -1.49 11.59", "H 5.17 -0.74 12.83", "H 7.42 0.67 11.27", "H 6.33 1.47 12.42", "H 8.26 -0.84 13.09", "H 7.15 -0.10 14.25", "H 9.46 1.33 12.80", "H 8.29 2.14 13.86", "H 10.13 -0.16 14.75", "H 8.97 0.68 15.78", "H 11.36 2.02 14.38", "H 10.20 2.84 15.42", "H 10.87 1.37 17.35", "H 12.03 0.52 16.31", "H 12.12 3.53 16.97", "H 13.28 2.68 15.94", "H 13.93 1.20 17.88", "H 12.78 2.05 18.91", "H 15.19 3.36 17.50", "H 14.04 4.21 18.54", "H 15.84 1.87 19.43", "H 14.69 2.72 20.47", "H 17.10 4.03 19.07", "H 15.95 4.88 20.11", "H 16.59 3.38 22.03", "H 17.74 2.54 20.99", "H 17.85 5.54 21.69", "H 19.01 4.70 20.65", "H 18.48 4.02 23.61", "H 19.64 3.19 22.57", "H 20.90 5.36 22.25", "H 19.74 6.18 23.31", "H 20.39 4.65 25.20", "H 21.54 3.83 24.14", "H 22.82 6.00 23.84", "H 22.73 5.53 25.56", "H 21.67 6.82 24.93", "H 4.07 -0.64 10.78"]}, "run_times": ["rev-vdW-DF2 relaxation of a molecule in VASP, with the learned potential PET-MAD-S choosing the steps, 2 runs (57 atoms): 377 to 434 s each on 32 vCPUs (AMD EPYC).", "single points of a molecule in VASP, in rev-vdW-DF2, optB88-vdW, BEEF-vdW (57 atoms): 462 s on 32 vCPUs (AMD EPYC).", "single points of a molecule in VASP, in r²SCAN+rVV10 (57 atoms): 810 s on 32 vCPUs (AMD EPYC).", "search over packings with the learned potential PET-MAD-S and D3, 7 runs (75 to 219 atoms): 576 to 5,528 s each on 32 vCPUs (AMD EPYC, Intel Xeon).", "rev-vdW-DF2 relaxation in VASP, with the learned potential PET-MAD-S choosing the steps, 6 runs (81 to 219 atoms): 510 to 6,530 s each on 32 vCPUs (AMD EPYC).", "rev-vdW-DF2 relaxation in VASP, with the learned potential PET-MAD-S choosing the steps, 4 runs (24 to 48 atoms): 1,265 to 7,505 s each on 16 vCPUs (AMD EPYC).", "single points in VASP, in rev-vdW-DF2, optB88-vdW, BEEF-vdW, 2 runs (81 to 219 atoms): 592 to 2,483 s each on 32 vCPUs (AMD EPYC).", "single points in VASP, in r²SCAN+rVV10, 4 runs (24 to 219 atoms): 320 to 3,597 s each on 32 vCPUs (AMD EPYC).", "single points in VASP, in rev-vdW-DF2, with spin, 2 runs (81 to 219 atoms): 461 to 2,217 s each on 32 vCPUs (AMD EPYC, Intel Xeon).", "single points in VASP, in rev-vdW-DF2, optB88-vdW, BEEF-vdW, 2 runs (24 to 48 atoms): 1,182 to 3,456 s each on 16 vCPUs (AMD EPYC).", "search over packings with the learned potential PET-MAD-S and D3, 7 runs (33 to 81 atoms): 125 to 505 s each on 16 vCPUs (AMD EPYC, Intel Xeon)."]}